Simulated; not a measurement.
{"material": "Pm-3n Nb₃Pt(110) on F-43m CdSe(110)", "family": "metals on semiconductors and insulators", "design": {"substrate": "CdSe F-43m", "film": "Nb3Pt", "fit": 1}, "method": "One abrupt interface between two stoichiometric slabs in vacuum, at 0 K, with the film strained to the substrate. Each crystal was relaxed beforehand in r²SCAN+rVV10 in VASP. The learned potential PET-MAD ranked its faces and endings, and with D3 chose the arrangement, and but for a ferromagnet set the film's thinning and inner displacements and each slab's far face, which DFT holds as they are. r²SCAN+rVV10 in our DFT code (PAW, 480 eV, dipole correction) relaxed up to 6 Å on each side of the interface, and the same atoms of each slab alone, for up to three pairs of endings. The values are those of the pair with the highest work of separation less what its two cuts cost in the potential. Band edges are those of the unstrained bulk crystals in HSE06, plus any spin–orbit shift from r²SCAN in VASP, lined up by the atoms' potentials in each slab's middle, and followed to the interface along any field there.", "check_against_measurements": {"summary": "The barriers were compared with published measurements on 249 pairs, whatever face was measured and with a pair's two barriers related by its measured gap, and were 0.45 eV off for electrons and 0.53 for holes (root mean square), with the largest misses on wide gaps. Their differences between two substrates under one metal beat predicting none, though for electrons only narrowly without the gaps of over 5 eV, but those between two metals on one substrate didn't: they were 0.44 eV off against 0.38, though 70% of those measured at 0.2 eV or more had the right sign. The works were compared with those of 62 pairs, mostly from liquid drops on ceramics or glass and then raised by 28% (the median by which the solid metals' calculated surface energies exceed their liquids' measured surface tensions), and were 0.76 J/m² too high on average, most of all on nitrides, SiC and diamond, and their differences were worse than predicting none (1.04 against 0.54 J/m²). The dipole is unchecked. Where two metals' barriers were calculated to differ by 0.65 eV or more, the measured difference was typically a third of that, so a ranking of metals is the calculation's, and may not hold in real contacts. The 25 electron barriers that were calculated at 0.6 eV or less, with 1.5 eV or more for holes, were 0.5 eV too low on average. About a fifth of the library was added after this comparison: most of its magnets, ordered alloys and semimetals, every crystal of over 24 atoms, and those with Pr, Nd or a noble gas. Eleven electron barriers with those metals, seven of them Cr's, were then 0.77 eV off, or 0.43 without Cr on BN, which was 2.2 eV too low. Three more were stopped unfinished.", "properties": {"electron barrier": {"bar": "missed, with an error in a change of substrate of 0.63 eV, against a bar of 0.40 and 1.31 for predicting no change", "least_change_taken_as_resolved": "0.65 eV"}, "hole barrier": {"bar": "missed, with an error in a change of substrate of 0.80 eV, against a bar of 0.40 and 1.71 for predicting no change", "least_change_taken_as_resolved": "0.8 eV"}}, "failed": {"a barrier's change between two metals on one substrate": "an error of 0.44 eV, against a bar of 0.40 and 0.38 for predicting no change", "work of separation": "an error in a change of 1.04 J/m², against a bar of 0.45 and 0.54 for predicting no change"}}, "known_limit": "Against measurements of liquid metals on crystals with a gap, this method's works of separation did worse than predicting no change. They are those of ideal, clean faces, and can be many times the measured ones, above all on diamond, SiC and nitrides. Where a line on other endings gives only their values, their warnings weren't printed. Such an ending may have a field, charge in its bands, next to no gap or rearranged atoms, as about half of those in a test of junctions did. Our DFT code often warns that a k-mesh, which is shifted off Γ, lacks the crystal's symmetry. For 107 bulk crystals with that warning, the HSE06 gaps were within 0.1 eV of VASP's. Its effect on the slabs is untested.", "warnings": ["Nothing tests whether the two crystals would react, or whether this interface could be grown. Other faces, endings or oxygen contents can give very different values."], "caution": "Some of these results are doubtful; see the notes after them.", "substrate": {"formula": "CdSe", "space_group": "F-43m", "lattice_lengths_A": [6.111, 6.111, 6.111], "face": "(110)", "cells_in_the_ending": 1, "outer_planes_before_relaxing": "CdSe, CdSe at 2.2 Å", "hse06_gap_eV": 1.39, "spin_orbit_coupling_included": true, "bare_ionisation_energy_eV": 6.18, "bare_electron_affinity_eV": 4.79}, "film": {"formula": "Nb3Pt", "space_group": "Pm-3n", "lattice_lengths_A": [5.159, 5.159, 5.159], "face": "(110)", "cells_in_the_ending": 1, "outer_planes_before_relaxing": "Nb₂, Nb₂ at 0.9 Å, Pt₂ at 1.8 Å, Nb₂ at 2.7 Å", "bare_work_function_eV": 4.05}, "fit": "2 cells of Nb₃Pt(110) on 3 of CdSe(110), with [1-10] along [1-1-2], in 79.2 Å² and 130 atoms; the film is strained by +2.6% and +2.6% in the plane and −2.9% along its normal", "values": {"electron_barrier_eV": -0.09, "hole_barrier_eV": 1.48, "work_of_separation_J_per_m2": 2.38, "shortest_distance_across_A": 2.57, "interface_dipole_eV": -0.65}, "standard_errors": {"electron_barrier_eV": 0.2, "hole_barrier_eV": 0.2}, "definitions": {"electron_barrier_eV": "The substrate's conduction edge less the Fermi level.", "hole_barrier_eV": "The Fermi level less the substrate's valence edge.", "work_of_separation_J_per_m2": "The energy to part the interface into two relaxed slabs, with the film still strained.", "shortest_distance_across_A": "The shortest distance between an atom of the substrate and one of the film.", "interface_dipole_eV": "How far joining raises the film's levels against the substrate's, from where a common vacuum level puts them.", "standard_errors": "Rough allowances for tied endings, a field in a slab or charge in r²SCAN's bands. They aren't statistical, and leave out the method's own error."}, "search": ["the learned potential PET-MAD, with D3's dispersion, relaxed 30 placings of 3 pairs of endings, and has a work of separation of 2.45 J/m² for this one", "CdSe ends, before relaxing and in one cell of its face, in CdSe, CdSe at 2.2 Å", "Nb₃Pt ends, before relaxing and in one cell of its face, in Nb₂, Nb₂ at 0.9 Å, Pt₂ at 1.8 Å, Nb₂ at 2.7 Å"], "other_endings": ["in the same DFT with Nb₃Pt ending in Pt₂, Nb₂ at 0.9 Å, Nb₂ at 1.8 Å, Nb₂ at 2.7 Å, which ranks 0.46 J/m² behind: electron barrier −0.21 eV, hole barrier 1.60 eV, dipole +0.18 eV and work of separation 2.02 J/m²", "in the same DFT with Nb₃Pt ending in Nb₂, Pt₂ at 0.9 Å, Nb₂ at 1.8 Å, Nb₂ at 2.7 Å, which ranks 0.46 J/m² behind: electron barrier 0.00 eV, hole barrier 1.39 eV, dipole −0.92 eV and work of separation 1.91 J/m²"], "bonding": "shortest distance across 2.57 Å (Nb–Se, the film's atom first); contacts within 1.17 times their covalent radii and 0.7 Å of both atoms' shortest: Nb–Se 12.6 per nm² at 2.57–2.88 Å, Pt–Cd 3.8 per nm² at 2.83–2.92 Å, Nb–Cd 20.2 per nm² at 2.87–3.38 Å", "structure": {"cell_A": [[4.321, 6.111, 0.0], [-8.642, 6.111, 0.0], [0.0, 0.0, 50.4]], "symbols": "Cd Se Cd Se Cd Se Cd Se Cd Se Cd Se Cd Se Cd Se Cd Se Cd Se Cd Se Cd Se Cd Se Cd Se Cd Se Cd Se Cd Se Cd Se Cd Se Cd Se Cd Se Cd Se Cd Se Cd Se Cd Se Cd Se Cd Se Cd Se Cd Se Cd Se Cd Se Cd Se Cd Se Nb Nb Pt Pt Nb Nb Nb Nb Nb Nb Pt Pt Nb Nb Nb Nb Nb Nb Pt Pt Nb Nb Nb Nb Nb Nb Pt Pt Nb Nb Nb Nb Nb Nb Pt Pt Nb Nb Nb Nb Nb Nb Pt Pt Nb Nb Nb Nb Nb Nb Pt Pt Nb Nb Nb Nb Nb Nb Pt Pt Nb Nb Nb Nb", "substrate_atoms": 66, "positions_from_the_learned_potential_A": [[-4.32, 6.59, 7.88], [-2.15, 7.8, 7.15], [-2.16, 9.18, 9.37], [-4.32, 10.71, 9.54], [-4.32, 6.15, 11.7], [-2.16, 7.68, 11.61], [-2.16, 9.17, 13.8], [-4.32, 10.69, 13.8], [-4.32, 6.11, 15.97], [-2.16, 7.64, 15.97], [-2.16, 9.17, 18.13], [-4.32, 10.69, 18.13], [-4.32, 6.11, 20.29], [-2.16, 7.64, 20.29], [-2.16, 9.17, 22.45], [-4.32, 10.69, 22.45], [-4.26, 6.02, 24.68], [-2.18, 7.65, 24.64], [-2.06, 9.21, 26.73], [-4.28, 10.64, 26.6], [-3.96, 7.3, 29.18], [-1.26, 8.16, 29.13], [0.0, 0.48, 7.88], [-6.48, 7.8, 7.15], [2.17, 3.07, 9.37], [0.0, 4.6, 9.54], [0.01, 0.04, 11.7], [-6.48, 7.68, 11.61], [2.16, 3.06, 13.8], [-0.0, 4.58, 13.8], [0.0, 0.0, 15.97], [-6.48, 7.64, 15.97], [2.16, 3.06, 18.13], [-0.0, 4.58, 18.13], [-0.0, 0.0, 20.29], [-6.48, 7.64, 20.29], [2.16, 3.06, 22.45], [-0.0, 4.58, 22.45], [-0.09, 0.07, 24.53], [-6.45, 7.47, 24.47], [2.15, 3.18, 26.27], [-0.05, 4.55, 26.57], [-4.54, 10.87, 29.18], [-6.78, 8.02, 28.68], [0.0, 6.59, 7.88], [-2.15, 1.69, 7.15], [-2.16, 3.07, 9.37], [-4.32, 4.6, 9.54], [0.01, 6.15, 11.7], [-2.16, 1.57, 11.61], [-2.16, 3.06, 13.8], [-4.32, 4.58, 13.8], [0.0, 6.11, 15.97], [2.16, 7.64, 15.97], [-2.16, 3.06, 18.13], [-4.32, 4.58, 18.13], [0.0, 6.11, 20.29], [-2.16, 1.53, 20.29], [-2.16, 3.06, 22.45], [-4.32, 4.58, 22.45], [-0.01, 6.2, 24.5], [-2.21, 1.61, 24.67], [-2.26, 3.12, 26.83], [-4.29, 4.78, 27.17], [0.1, 4.56, 29.18], [2.28, 7.15, 28.71], [1.01, 4.98, 43.25], [-5.08, 10.12, 43.25], [-6.58, 8.27, 42.35], [2.25, 7.01, 42.34], [-0.52, 3.11, 41.8], [-8.15, 6.08, 41.79], [2.14, 4.58, 40.68], [-0.01, 6.12, 40.68], [-1.58, 1.61, 39.88], [-7.09, 7.57, 39.88], [-4.32, 11.48, 39.02], [-0.02, 3.81, 39.02], [1.61, 6.12, 38.12], [-5.96, 9.18, 38.12], [-0.02, 1.54, 37.23], [-2.18, 3.06, 37.23], [0.52, 4.59, 36.34], [-4.88, 10.71, 36.34], [-6.5, 8.41, 35.46], [2.14, 6.88, 35.46], [-0.55, 3.08, 34.53], [-8.14, 6.11, 34.54], [2.14, 4.57, 33.71], [-0.03, 6.12, 33.7], [-1.68, 1.52, 32.82], [-7.0, 7.66, 32.8], [-4.35, 11.44, 31.95], [-0.04, 3.86, 31.93], [1.64, 6.04, 31.08], [-5.98, 9.19, 31.01], [-0.05, 1.55, 30.39], [-2.3, 3.04, 30.42], [-3.31, 8.04, 43.25], [-0.76, 7.07, 43.25], [-2.25, 5.22, 42.35], [-2.07, 10.06, 42.34], [-4.84, 6.17, 41.8], [-3.82, 3.02, 41.79], [-2.18, 7.64, 40.68], [-4.33, 9.18, 40.68], [-5.9, 4.67, 39.88], [-2.77, 4.52, 39.88], [0.0, 8.43, 39.02], [-4.34, 6.87, 39.02], [-2.71, 9.18, 38.12], [-1.64, 6.12, 38.12], [-4.34, 4.59, 37.23], [-6.5, 6.12, 37.23], [-3.8, 7.65, 36.34], [-0.56, 7.65, 36.34], [-2.18, 5.36, 35.46], [-2.18, 9.94, 35.46], [-4.89, 6.12, 34.57], [-3.77, 3.1, 34.6], [-2.18, 7.64, 33.71], [-4.35, 9.15, 33.69], [-5.94, 4.55, 32.83], [-2.73, 4.65, 32.8], [-0.04, 8.41, 32.03], [-4.26, 6.85, 31.94], [-2.79, 9.22, 31.07], [-1.58, 6.19, 31.04], [-4.44, 4.43, 30.03], [-6.4, 6.1, 30.45]], "relaxed_positions_A": [[-4.32, 6.59, 7.88], [-2.15, 7.8, 7.15], [-2.16, 9.18, 9.37], [-4.32, 10.71, 9.54], [-4.32, 6.15, 11.7], [-2.16, 7.68, 11.61], [-2.16, 9.17, 13.8], [-4.32, 10.69, 13.8], [-4.32, 6.11, 15.97], [-2.16, 7.64, 15.97], [-2.16, 9.17, 18.13], [-4.32, 10.69, 18.13], [-4.32, 6.11, 20.29], [-2.16, 7.64, 20.29], [-2.16, 9.17, 22.45], [-4.32, 10.69, 22.45], [-4.26, 6.03, 24.66], [-2.15, 7.6, 24.57], [-2.12, 9.19, 26.65], [-4.37, 10.57, 26.49], [-3.88, 7.18, 29.17], [-1.22, 8.05, 28.99], [0.0, 0.48, 7.88], [-6.48, 7.8, 7.15], [2.17, 3.07, 9.37], [0.0, 4.6, 9.54], [0.01, 0.04, 11.7], [-6.48, 7.68, 11.61], [2.16, 3.06, 13.8], [0.0, 4.58, 13.8], [0.0, 0.0, 15.97], [-6.48, 7.64, 15.97], [2.16, 3.06, 18.13], [0.0, 4.58, 18.13], [0.0, 0.0, 20.29], [-6.48, 7.64, 20.29], [2.16, 3.06, 22.45], [0.0, 4.58, 22.45], [-0.26, 0.13, 24.54], [-6.52, 7.4, 24.39], [2.05, 3.13, 26.18], [-0.07, 4.58, 26.47], [-4.43, 10.74, 29.12], [-6.74, 7.91, 28.61], [0.0, 6.59, 7.88], [-2.15, 1.69, 7.15], [-2.16, 3.07, 9.37], [-4.32, 4.6, 9.54], [0.01, 6.15, 11.7], [-2.16, 1.57, 11.61], [-2.16, 3.06, 13.8], [-4.32, 4.58, 13.8], [0.0, 6.11, 15.97], [2.16, 7.64, 15.97], [-2.16, 3.06, 18.13], [-4.32, 4.58, 18.13], [0.0, 6.11, 20.29], [-2.16, 1.53, 20.29], [-2.16, 3.06, 22.45], [-4.32, 4.58, 22.45], [0.14, 6.29, 24.47], [-2.22, 1.84, 24.82], [-2.35, 3.46, 27.35], [-4.58, 4.98, 27.16], [0.16, 4.45, 29.1], [2.34, 6.98, 28.68], [1.1, 4.89, 43.26], [-4.99, 10.03, 43.25], [-6.48, 8.17, 42.35], [2.34, 6.91, 42.34], [-0.42, 3.02, 41.8], [-8.05, 5.98, 41.8], [2.24, 4.48, 40.69], [0.09, 6.03, 40.69], [-1.49, 1.51, 39.88], [-7.0, 7.47, 39.88], [-4.23, 11.38, 39.03], [0.07, 3.71, 39.03], [1.7, 6.02, 38.13], [-5.87, 9.08, 38.12], [0.07, 1.44, 37.24], [-2.09, 2.97, 37.24], [0.61, 4.5, 36.35], [-4.78, 10.61, 36.35], [-6.41, 8.32, 35.47], [2.24, 6.79, 35.46], [-0.47, 2.98, 34.55], [-8.03, 6.05, 34.56], [2.2, 4.47, 33.71], [0.04, 6.04, 33.66], [-1.61, 1.41, 32.79], [-6.91, 7.57, 32.75], [-4.27, 11.38, 31.96], [0.03, 3.72, 31.9], [1.8, 5.88, 31.01], [-5.89, 9.05, 30.91], [0.04, 1.46, 30.35], [-2.23, 2.9, 30.32], [-3.22, 7.94, 43.26], [-0.67, 6.97, 43.25], [-2.16, 5.12, 42.35], [-1.98, 9.97, 42.34], [-4.75, 6.07, 41.8], [-3.73, 2.92, 41.8], [-2.09, 7.54, 40.69], [-4.23, 9.08, 40.69], [-5.81, 4.57, 39.88], [-2.67, 4.42, 39.88], [0.09, 8.33, 39.03], [-4.25, 6.77, 39.03], [-2.62, 9.08, 38.13], [-1.55, 6.03, 38.12], [-4.25, 4.5, 37.24], [-6.41, 6.02, 37.24], [-3.71, 7.55, 36.35], [-0.46, 7.56, 36.35], [-2.08, 5.26, 35.47], [-2.08, 9.84, 35.46], [-4.82, 6.01, 34.57], [-3.67, 3.02, 34.58], [-2.08, 7.55, 33.68], [-4.24, 9.05, 33.64], [-5.89, 4.45, 32.78], [-2.6, 4.58, 32.74], [0.06, 8.39, 32.0], [-4.2, 6.71, 31.94], [-2.7, 9.15, 31.01], [-1.48, 6.09, 31.0], [-4.37, 4.24, 29.94], [-6.33, 5.94, 30.37]], "largest_force_eV_per_A": 0.108}, "notes_on_the_results": {"warnings": ["The Fermi level has reached r²SCAN's own conduction band, whose carriers hold it back, so the barriers are less sure. The edges are read just behind the relaxed atoms.", "A negative barrier's size isn't reliable, since the edges were corrected after the charge had settled, and the k-mesh misses the band's extremum. It means that there is little or no barrier, and that the other is about the gap.", "The interface has rearranged, moving an atom of Cd in CdSe by 1.7 Å. The work includes that, and another search could end elsewhere."]}, "run_times": ["structure search with the learned potential PET-MAD and D3 (130 atoms): 310 s on 16 vCPUs (AMD EPYC).", "r²SCAN+rVV10 potentials and edges of a bulk crystal in our DFT code (2 atoms): 6 s on 16 vCPUs (Intel Xeon).", "HSE06 band edges of a bulk crystal in our DFT code (2 atoms): 11 s on 16 vCPUs (Intel Xeon).", "r²SCAN+rVV10 relaxation of a slab in our DFT code, 8 runs (64 to 130 atoms): 39 to 1,348 s each on 16 vCPUs (AMD EPYC, Intel Xeon).", "r²SCAN+rVV10 single point of a slab in our DFT code, 3 runs (130 atoms): 184 to 286 s each on 60 vCPUs (AMD EPYC).", "r²SCAN+rVV10 single point of a slab in our DFT code, 4 runs (64 to 66 atoms): 63 to 144 s each on 16 vCPUs (AMD EPYC)."]}